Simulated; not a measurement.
{"property": "segregation of a dopant, solute or vacancy to a planar fault", "host": "InP", "host_structure": "zinc-blende", "fault": "intrinsic stacking fault on (1 1 1)", "guest": "interstitial Na, at a charge of +1", "series": ["Interstitials at the intrinsic stacking fault on (1 1 1) in zinc-blende InP"], "definition": "A segregation energy is that of the cell with the guest at a site, less that with it at the reference, 12.4 Å from the fault's middle. A negative one means that the fault binds the guest. The cell has a uniform background of opposite charge, and no free carriers. The record is for this charge alone, which needn't be the stable one. The fault is polar: in r²SCAN an electron's potential energy steps by +0.033 eV across it, as the height rises towards the cation face. So a positive guest lies 0.033 eV higher anywhere below the fault, until free carriers screen the step. Its energies are shifted to count from the crystal on the other side, with the repeated cell's own field taken out. Every method takes r²SCAN's step, so they agree more than they otherwise would. ", "method": "r²SCAN in VASP 6.6.1, with plane waves and PAW, in a fixed periodic cell of 192 sites, in which the faults lie 27 Å apart and the guest 14.6 Å from its images. The learned potential PET-MAD, which knows no charge, relaxed 24 starts, in the empty spheres and bonds near the fault and far from it. r²SCAN relaxed every atom from 19 starts, among them the potential's lowest forms, shaken and without symmetry. It took the PAW files P, In and Na_pv, and our own optimiser moved the atoms. Any Bader charges are critic2's, on VASP's grid, and any moments are within the PAW spheres. The plane waves had a cutoff of 350 eV, with Gaussian smearing of 0.01 eV, and energies are taken to zero width. The k-mesh was 2×2×1, shifted off Γ. Each final structure was run with and without spin, unless it had closed shells and a gap of over 0.4 eV, and the lower state kept. HSE06 and PBEsol repeated the main sites as single points on r²SCAN's structures, at 350 and 350 eV. The structures were scaled by 0.998 for PBEsol, which brings the pure host to that functional's own volume. HSE06 began from r²SCAN's spin, at the one k-point (¼, ¼, ¼) and with a coarser grid for the orbitals, and its energies add r²SCAN's change from those to its own mesh and grid. There is no spin–orbit coupling, and no vibration or temperature. Neighbours are listed out to 3.14 Å, or to 1.22 times the nearest one's distance if that is more. The clean fault's and the perfect crystal's values are from smaller cells, with their own meshes and cutoffs. VASP's warning BRMIX is harmless where it comes from starting a charged cell with neutral atoms' densities.", "known_errors": "No segregation energy has been checked against a measurement. Wider or longer cells moved ten guests' energies by 0.003 eV (3%) on average, and at most by 0.019. A search with about three times the starts, and harder shakes, changed one of 32 cases drawn at random by over 0.01 eV: an interstitial H, by 0.08. None of those guests had a lone pair. Any checks and tests that are quoted were made in another program, our DFT code, on like cells. On 33 cases in semiconductors, the two programs' segregation energies differed on average by 0.005 eV (2%) in r²SCAN and 0.004 (2%) in HSE06, and at most by 0.04 of 1.5 eV.", "segregation_energy_on_the_lowest_site_found_in_the_fault's_own_layers_eV": {"r2SCAN": -0.275, "HSE06": -0.261, "PBEsol": -0.293}, "agreement": "The methods agree on the sign. They span 0.032, or 12% of their mean size.", "sites": [{"height_ang": 1.68, "segregation_energy_eV": {"r2SCAN": -0.275, "HSE06": -0.261, "PBEsol": -0.293}, "r2SCAN": {"neighbours_ang": "1 P at 2.771, 2 P at 2.785, 1 In at 2.917, 2 In at 2.929, 1 P at 3.165, 1 P at 3.170, 1 P at 3.185, 2 In at 3.317, 1 In at 3.332", "bader_charge_e": 0.8, "gap_on_a_mesh_that_misses_the_band_edges_eV": 1.81}}, {"height_ang": -1.76, "segregation_energy_eV": {"r2SCAN": -0.26}, "r2SCAN": {"neighbours_ang": "1 P at 2.774, 2 P at 2.788, 1 In at 2.914, 2 In at 2.927, 2 P at 3.167, 1 P at 3.183, 2 In at 3.324, 1 In at 3.337", "bader_charge_e": 0.8, "gap_on_a_mesh_that_misses_the_band_edges_eV": 1.77}}, {"height_ang": -4.73, "segregation_energy_eV": {"r2SCAN": 0.023}, "r2SCAN": {"neighbours_ang": "1 P at 2.619, 1 P at 2.626, 2 P at 2.631, 2 In at 3.072, 2 In at 3.080, 2 In at 3.087", "bader_charge_e": 0.8, "gap_on_a_mesh_that_misses_the_band_edges_eV": 1.74}}, {"height_ang": 4.74, "segregation_energy_eV": {"r2SCAN": 0.153}, "r2SCAN": {"neighbours_ang": "2 In at 2.802, 1 In at 2.809, 1 In at 2.816, 1 P at 2.928, 1 P at 2.934, 1 P at 2.939, 1 P at 2.944, 1 P at 2.950, 1 P at 2.956", "bader_charge_e": 0.8, "gap_on_a_mesh_that_misses_the_band_edges_eV": 1.77}}, {"height_ang": 5.58, "segregation_energy_eV": {"r2SCAN": -0.001}, "r2SCAN": {"neighbours_ang": "3 P at 2.626, 1 P at 2.630, 2 In at 3.075, 4 In at 3.080", "bader_charge_e": 0.8, "gap_on_a_mesh_that_misses_the_band_edges_eV": 1.77}}, {"height_ang": 11.6, "segregation_energy_eV": {"r2SCAN": 0.16}, "r2SCAN": {"neighbours_ang": "1 In at 2.799, 2 In at 2.806, 1 In at 2.816, 1 P at 2.928, 2 P at 2.937, 2 P at 2.949, 1 P at 2.959", "bader_charge_e": 0.8, "gap_on_a_mesh_that_misses_the_band_edges_eV": 1.7}}, {"height_ang": 12.45, "role": "the reference", "stands_at_eV": 0.0, "r2SCAN": {"neighbours_ang": "1 P at 2.622, 3 P at 2.630, 3 In at 3.075, 3 In at 3.082", "bader_charge_e": 0.8, "gap_on_a_mesh_that_misses_the_band_edges_eV": 1.71}}, {"height_ang": -12.45, "segregation_energy_eV": {"r2SCAN": 0.192}, "r2SCAN": {"neighbours_ang": "1 In at 2.798, 2 In at 2.806, 1 In at 2.815, 2 P at 2.931, 1 P at 2.941, 1 P at 2.946, 2 P at 2.955", "bader_charge_e": 0.8, "gap_on_a_mesh_that_misses_the_band_edges_eV": 1.68}}], "clean_fault_r2SCAN": {"energy_mJ_per_m2": 17.8, "expansion_along_the_normal_ang": 0.016, "volume_for_each_site_ang3": 26.3}, "perfect_crystal_r2SCAN": {"space_group": "F-43m (216)", "unstrained_cell_to_which_the_indices_refer": {"a_ang": 5.946, "b_ang": 5.946, "c_ang": 5.946, "alpha": 90.0, "beta": 90.0, "gamma": 90.0}, "bulk_modulus_at_fixed_shape_and_sites_GPa": 70, "unstrained_gap_on_its_own_denser_mesh_eV": 0.94}, "structures_r2SCAN": {"about": "The atoms are those nearest the guest, in Å from it, with z along the fault's normal.", "cell_ang": [[12.614, -7.283, 0.0], [0.0, 14.566, 0.0], [0.0, 0.0, 27.482]], "at_a_height_of_1.68_ang": ["Na 0.000 0.000 0.000", "P -2.114 -1.217 1.315", "P 2.131 -1.215 1.315", "P 0.010 2.458 1.314", "In -2.252 -1.296 -1.326", "In 2.269 -1.292 -1.323", "In 0.011 2.615 -1.323", "P 0.010 -2.381 -2.085", "P -2.061 1.205 -2.086", "P 2.083 1.206 -2.086", "In 0.010 -2.466 2.215", "In -2.134 1.247 2.215", "In 2.155 1.248 2.214"], "at_the_reference": ["Na 0.000 0.000 0.000", "P -2.141 -1.235 0.876", "P 2.150 -1.233 0.875", "P 0.006 2.480 0.873", "P 0.006 0.004 -2.631", "In -2.170 -1.251 -1.781", "In 0.006 -2.506 1.782", "In -2.168 1.260 1.782", "In 2.183 -1.249 -1.780", "In 0.008 2.516 -1.782", "In 2.180 1.261 1.779"]}, "run_times": ["r²SCAN relaxation of the perfect crystal, in VASP (2 atoms): 128 s on 16 vCPUs (AMD EPYC).", "r²SCAN relaxation of a fault, with single points of it and of the perfect crystal, in VASP, 2 runs (16 to 28 atoms): 157 to 460 s each on 32 vCPUs (AMD EPYC).", "a search of a guest's sites and forms on the learned potential PET-MAD (192 atoms): 162 s on 16 vCPUs (AMD EPYC).", "r²SCAN runs of the wide cell without a guest, in VASP, 2 runs (192 atoms): 670 to 2,124 s each on 32 vCPUs (AMD EPYC).", "r²SCAN relaxation and single point of a guest at one site, in VASP, 19 runs (193 atoms): 1,611 to 8,143 s each on 32 vCPUs (AMD EPYC, Intel Xeon).", "HSE06 single points on r²SCAN's structures, in VASP, 2 runs (193 atoms): 2,860 to 4,095 s each on 32 vCPUs (AMD EPYC, Intel Xeon).", "PBEsol search for the perfect crystal's volume, in VASP (2 atoms): 20 s on 16 vCPUs (AMD EPYC).", "PBEsol single points on r²SCAN's structures, in VASP, 2 runs (193 atoms): 286 to 331 s each on 32 vCPUs (AMD EPYC)."]}